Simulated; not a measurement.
{"subject": "Segregation of Pt to the Σ5 (310)[001] symmetric tilt boundary of Cu (fcc)", "series": ["Guests at the Σ5 (310)[001] symmetric tilt boundary of Cu (fcc), in which the guest changes", "Pt at the grain boundaries of Cu (fcc), in which the boundary changes", "Pt at the Σ5 (310)[001] symmetric tilt boundary of fcc metals, in which the host changes"], "method": "Plane-wave PAW r²SCAN, at a cutoff of 570 eV, with no spin–orbit coupling, zero-point energy or entropy. The periodic cell has 160 sites and one guest for every 0.81 nm² of the boundary, 9.1 Å from its images. Its size is fixed, and its second boundary, whose atoms are held, is 11.6 Å away. The learned potential PET-MAD proposed forms at the boundary from 22 starts. r²SCAN relaxed 6 of those forms, mostly the likeliest to be lowest. The perfect crystal, in a cell of 108 sites, was searched likewise. The starts had the guest both on sites and in holes, and an atom that it replaces goes to the perfect crystal. A guest beside a vacancy wasn't tried, and a large one may lie lower there. Relaxations ran to 0.015 eV/Å, looser than the program's default, on 4 k-points with a Gaussian smearing of 0.25 eV. Each energy is a single point on 32 k-points, at a smearing of 0.15 eV, with a search for lower electronic states, extrapolated to no smearing. In those the program solves a few k-points and interpolates to the rest, which isn't its default, and the search's trials take a coarser mesh. The other cells' meshes are about as dense. The other methods are such single points on r²SCAN's lowest structures, scaled to their own volume of Cu: PBEsol (360 eV, lengths × 0.9964) and RPBE (360 eV, lengths × 1.0269). Neighbours are an element's atoms up to 1.25 times as far as its nearest. A segregation energy is a form's energy less that of the guest's lowest form in the perfect crystal, so a negative one means that the boundary binds it. Whether the guest would dissolve or precipitate isn't tested.", "known_errors": "In our tests on 14 cases in metals, twice the area moved the lowest segregation energy by 0.04 eV on average (6% of the mean size, and at most 0.20 eV), and the change in the work of separation by 0.05 eV on average (5% of the mean size, and at most 0.39 eV). Harder searches on other potentials found a form over 0.05 eV lower, in the bulk or at the boundary, in none of 40 random cases, and on the faces in 1 of 40.", "lab_check": "This sort missed its lab check, of segregation energies in metals. Differences between guests' enthalpies in one metal were off by 0.43 eV, or 139% of their measured size. The median of three of our higher-energy boundaries stood for a polycrystal. Ours is the lowest site's energy at 0 K, while a measurement is made hot, and averages over many sites.", "clean_boundary": {"method": "r²SCAN", "crystal": "fcc", "sigma": 5, "disorientation_deg": 36.87, "energy_J_m2": 0.972, "excess_volume_A": 0.33, "work_of_separation_J_m2": 2.82, "roomiest_hole_radius_A": 2.03, "roomiest_hole_radius_in_the_bulk_A": 1.79, "repeat_in_coincidence_cells": 1, "found_by": "A search of 1,189 trials on interatomic potentials, ranked by the learned PET-MAD, varied the grains' slide, the boundary's number of atoms and its repeat, at the crystal's composition. r²SCAN relaxed the lowest candidates, and this is the lowest of those that ended soundly, or the simplest that ties with it."}, "in_the_perfect_crystal": [{"form": "in place of Cu", "r²SCAN": {"site_without_the_guest": {"neighbours": "12 Cu at a mean 2.53 Å", "Voronoi_volume_A3": 11.4}, "guest_to_neighbours_A": {"Cu": [2.57, 2.57, 2.57, 2.57, 2.57, 2.58, 2.58, 2.58, 2.58, 2.58, 2.58, 2.58]}, "guest_Voronoi_volume_A3": 12.1, "largest_move_of_the_host_A": 0.05, "guest_Bader_charge_e": -0.74}}], "at_the_boundary": [{"form": "in place of Cu, on the plane (the roomiest site)", "such_places_per_nm2": 4.95, "r²SCAN": {"site_without_the_guest": {"neighbours": "14 Cu at a mean 2.75 Å", "Voronoi_volume_A3": 14.1}, "guest_to_neighbours_A": {"Cu": [2.62, 2.62, 2.66, 2.66, 2.66, 2.66, 2.83, 2.83, 2.83, 2.83, 2.83, 2.83, 2.87, 2.88]}, "guest_Voronoi_volume_A3": 14.4, "largest_move_of_the_host_A": 0.05, "guest_Bader_charge_e": -0.6, "segregation_energy_eV": -0.37}}, {"form": "in place of Cu, 2.1 Å from the plane", "such_places_per_nm2": 9.89, "r²SCAN": {"site_without_the_guest": {"neighbours": "12 Cu at a mean 2.56 Å", "Voronoi_volume_A3": 11.8}, "guest_to_neighbours_A": {"Cu": [2.48, 2.49, 2.56, 2.56, 2.58, 2.59, 2.61, 2.61, 2.64, 2.64, 2.79, 2.79]}, "guest_Voronoi_volume_A3": 12.6, "largest_move_of_the_host_A": 0.12, "guest_Bader_charge_e": -0.73, "segregation_energy_eV": -0.08}}, {"form": "in place of Cu, 1.6 Å from the plane", "such_places_per_nm2": 9.89, "r²SCAN": {"site_without_the_guest": {"neighbours": "11 Cu at a mean 2.54 Å", "Voronoi_volume_A3": 12.2}, "guest_to_neighbours_A": {"Cu": [2.49, 2.49, 2.57, 2.57, 2.58, 2.58, 2.6, 2.61, 2.63, 2.63, 2.8, 3.02]}, "guest_Voronoi_volume_A3": 13.0, "largest_move_of_the_host_A": 0.12, "guest_Bader_charge_e": -0.68, "segregation_energy_eV": -0.03}}, {"form": "in place of Cu, 3.3 Å from the plane", "such_places_per_nm2": 9.89, "r²SCAN": {"site_without_the_guest": {"neighbours": "12 Cu at a mean 2.53 Å", "Voronoi_volume_A3": 11.4}, "guest_to_neighbours_A": {"Cu": [2.52, 2.56, 2.56, 2.57, 2.57, 2.58, 2.59, 2.59, 2.59, 2.6, 2.6, 2.6]}, "guest_Voronoi_volume_A3": 12.1, "largest_move_of_the_host_A": 0.09, "guest_Bader_charge_e": -0.73, "segregation_energy_eV": 0.0}}, {"form": "in place of Cu, 2.7 Å from the plane", "such_places_per_nm2": 9.89, "r²SCAN": {"site_without_the_guest": {"neighbours": "12 Cu at a mean 2.55 Å", "Voronoi_volume_A3": 11.6}, "guest_to_neighbours_A": {"Cu": [2.51, 2.51, 2.55, 2.55, 2.56, 2.59, 2.59, 2.6, 2.61, 2.61, 2.61, 2.84]}, "guest_Voronoi_volume_A3": 12.3, "largest_move_of_the_host_A": 0.11, "guest_Bader_charge_e": -0.74, "segregation_energy_eV": 0.05}}, {"form": "in place of Cu, on the plane (the tightest site)", "such_places_per_nm2": 4.95, "r²SCAN": {"site_without_the_guest": {"neighbours": "10 Cu at a mean 2.47 Å", "Voronoi_volume_A3": 11.4}, "guest_to_neighbours_A": {"Cu": [2.49, 2.49, 2.52, 2.52, 2.52, 2.52, 2.59, 2.59, 2.62, 2.62]}, "guest_Voronoi_volume_A3": 12.6, "largest_move_of_the_host_A": 0.12, "guest_Bader_charge_e": -0.77, "segregation_energy_eV": 0.07}}], "lowest_form": {"segregation_energy_eV": {"r²SCAN": -0.37, "PBEsol": -0.38, "RPBE": -0.2}, "agreement": "The methods agree on the sign. In r²SCAN, PBEsol and RPBE the boundary binds the guest. They span 0.18 eV, or 47% of the largest."}, "cohesion": {"method": "The cell is parted at the weakest cut that was found for the clean boundary (others may be as weak) by 13 Å of vacuum, with a dipole correction, and relaxed. The change in the work of separation is the guest's energy on the faces less that in its lowest form at the boundary (Rice and Wang's measure), so a positive one strengthens it and a negative one embrittles it. This is ideal brittle parting, with no plasticity, and it matters only as far as the guest gathers there. r²SCAN relaxed 5 of the potential's forms on the faces.", "lab_check": "This sort passed its lab check, of the sign of a guest's effect on cohesion in metals. Most of those measurements are loose, and the size of the change is unchecked.", "with_the_guest_in_its_lowest_form_on_or_just_under_either_face": {"form": "in place of Cu, 1.4 Å beneath the outermost plane of a face", "r²SCAN": {"site_without_the_guest": {"neighbours": "11 Cu at a mean 2.52 Å", "Voronoi_volume_A3": 12.3}, "guest_to_neighbours_A": {"Cu": [2.5, 2.5, 2.53, 2.53, 2.55, 2.56, 2.63, 2.63, 2.63, 2.63, 2.68]}, "guest_Voronoi_volume_A3": 13.5, "largest_move_of_the_host_A": 0.14, "guest_Bader_charge_e": -0.72, "change_in_work_function_eV": 0.01, "segregation_energy_eV": -0.09}, "change_in_work_of_separation_eV_per_guest": {"r²SCAN": 0.28, "PBEsol": 0.31, "RPBE": 0.16}, "at_this_coverage": {"r²SCAN": {"J_m2": 0.06, "percent_of_the_clean_work": 2.0}}, "agreement": "The methods agree on the sign. In r²SCAN, PBEsol and RPBE it raises the work of separation of the boundary. They span 0.15 eV, or 48% of the largest."}, "with_the_guest_left_where_that_cut_finds_it": {"form": "in place of Cu, 0.4 Å beneath the outermost plane of a face, though open to the vacuum", "r²SCAN": {"site_without_the_guest": {"neighbours": "8 Cu at a mean 2.49 Å"}, "guest_to_neighbours_A": {"Cu": [2.54, 2.54, 2.54, 2.54, 2.57, 2.57, 2.57, 2.58]}, "largest_move_of_the_host_A": 0.08, "guest_Bader_charge_e": -0.68, "change_in_work_function_eV": 0.11, "segregation_energy_eV": 0.12}, "change_in_work_of_separation_eV_per_guest": {"r²SCAN": 0.49, "PBEsol": 0.54, "RPBE": 0.37}, "at_this_coverage": {"r²SCAN": {"J_m2": 0.1, "percent_of_the_clean_work": 3.4}}, "agreement": "The methods agree on the sign. In r²SCAN, PBEsol and RPBE it raises the work of this parting, which isn't the easiest. They span 0.17 eV, or 31% of the largest."}}, "structure": {"about": "The lowest form at the boundary, relaxed in r²SCAN, in Å, from the guest outwards. The boundary is normal to z.", "cell": [[7.151, 5.654, 0.0], [-7.151, 5.654, 0.0], [0.0, 0.0, 23.268]], "atoms": "Pt 0.00 0.00 0.00; Cu -1.82 -1.89 0.00; Cu 1.82 -1.89 0.00; Cu -1.80 1.59 -1.15; Cu 1.80 1.59 -1.15; Cu -1.80 1.59 1.15; Cu 1.80 1.59 1.15; Cu 0.00 -2.36 1.55; Cu 0.00 -2.36 -1.56; Cu 1.79 -0.66 2.09; Cu -1.79 -0.66 2.09; Cu 1.79 -0.66 -2.09; Cu -1.79 -0.66 -2.09; Cu 0.00 1.00 2.69; Cu 0.00 1.00 -2.70; Cu 3.58 -0.01 0.00; Cu -3.58 -0.01 0.00; Cu 0.00 3.31 1.56; Cu 0.00 3.31 -1.57; Cu 0.00 -1.23 3.83; Cu 0.00 -1.23 -3.83; Cu -1.79 3.82 0.00; Cu 1.79 3.82 0.00; Cu -3.58 -2.36 1.58; Cu 3.58 -2.36 1.58; Cu 3.58 -2.36 -1.58; Cu -3.58 -2.36 -1.58; Cu -3.57 1.00 2.71; Cu 3.57 1.00 2.71; Cu 3.57 1.00 -2.72; Cu -3.57 1.00 -2.72; Cu -1.80 -4.09 1.15; Cu 1.80 -4.09 1.15; Cu -1.80 -4.09 -1.15; Cu 1.80 -4.09 -1.15; Cu 1.79 2.74 3.30; Cu -1.79 2.75 3.30; Cu 1.79 2.74 -3.30; Cu -1.79 2.74 -3.30; Cu 1.78 -2.91 3.29; Cu -1.78 -2.91 3.29; Cu 1.78 -2.91 -3.29; Cu -1.79 -2.91 -3.29; Cu 1.78 0.46 4.39; Cu -1.78 0.46 4.39; Cu 1.78 0.46 -4.39; Cu -1.78 0.46 -4.39; Cu 0.00 -4.64 2.70; Cu 0.00 -4.65 -2.70; Cu -3.57 -1.23 3.83; Cu 3.57 -1.23 3.83; Cu 3.57 -1.23 -3.84; Cu -3.57 -1.23 -3.84; Cu 0.00 2.15 4.97; Cu 0.00 2.15 -4.97; Cu 0.00 5.65 0.00; Cu -5.36 -0.66 2.11; Cu 5.36 -0.66 2.11; Cu -5.36 -0.66 -2.11; Cu 5.36 -0.66 -2.11; Cu 0.00 4.42 3.83; Cu 0.00 4.42 -3.84; Cu 0.00 -3.50 4.97; Cu 0.00 -3.50 -4.98; Cu 1.78 -1.80 5.54; Cu -1.79 -1.80 5.54; Cu 0.00 -0.11 6.09; Cu 1.78 -1.80 -5.54; Cu -1.79 -1.80 -5.54; Cu 0.00 -0.11 -6.10; Cu 3.58 2.16 4.98; Cu -3.58 2.16 4.97; Cu 3.57 2.16 -4.98; Cu -3.58 2.16 -4.98; Cu 5.36 0.46 4.39; Cu -5.36 0.46 4.39; Cu 5.36 0.46 -4.40; Cu -5.36 0.46 -4.40; Cu 1.79 3.86 5.54; Cu -1.79 3.86 5.54; Cu 1.79 3.86 -5.54; Cu -1.79 3.86 -5.54; Cu 3.57 -0.11 6.09; Cu -3.57 -0.11 6.09; Cu 3.57 -0.11 -6.10; Cu -3.58 -0.11 -6.10; Cu 1.79 1.59 6.66; Cu -1.79 1.59 6.66; Cu 1.79 1.59 -6.66; Cu -1.79 1.59 -6.66; Cu 0.00 -2.37 7.24; Cu 0.00 -2.37 -7.25; Cu 0.00 3.29 7.24; Cu 0.00 3.29 -7.24; Cu 1.79 -4.07 6.66; Cu -1.79 -4.07 6.66; Cu 1.79 -4.07 -6.66; Cu -1.79 -4.07 -6.66; Cu 1.78 -0.68 7.80; Cu -1.79 -0.68 7.80; Cu 1.79 -0.68 -7.81; Cu -1.79 -0.68 -7.81; Cu 0.00 5.54 6.09; Cu 0.00 5.54 -6.10; Cu 0.00 1.00 8.34; Cu 0.00 1.00 -8.34; Cu 3.57 -2.37 7.24; Cu -3.58 -2.37 7.24; Cu 3.57 -2.37 -7.24; Cu -3.58 -2.37 -7.24; Cu 3.57 1.00 8.34; Cu -3.58 1.00 8.34; Cu 3.57 1.00 -8.35; Cu -3.58 1.00 -8.35; Cu 5.36 -0.68 7.80; Cu 5.36 -0.68 -7.81; Cu -5.37 -0.68 7.81; Cu -5.37 -0.68 -7.81; Cu 1.79 2.74 8.93; Cu -1.79 2.74 8.93; Cu 1.79 2.74 -8.93; Cu -1.79 2.74 -8.93; Cu 0.00 -4.65 8.34; Cu 0.00 -4.65 -8.35; Cu 1.79 -2.91 8.93; Cu -1.79 -2.91 8.93; Cu 1.79 -2.91 -8.93; Cu -1.79 -2.91 -8.93; Cu 0.00 -1.25 9.53; Cu 0.00 -1.25 -9.54; Cu 1.78 0.45 10.07; Cu -1.79 0.45 10.07; Cu 1.78 0.45 -10.07; Cu -1.79 0.45 -10.07; Cu 3.57 -1.25 9.53; Cu -3.58 -1.25 9.53; Cu 3.57 -1.25 -9.54; Cu -3.58 -1.25 -9.54; Cu 0.00 4.40 9.53; Cu 0.00 4.40 -9.54; Cu 0.00 2.17 10.49; Cu 0.00 2.17 -10.49; Cu 0.00 -3.48 10.49; Cu 0.00 -3.48 -10.49; Cu 3.57 2.17 10.49; Cu -3.58 2.17 10.49; Cu 3.57 2.17 -10.49; Cu -3.58 2.17 -10.49; Cu 5.36 0.45 10.07; Cu 5.36 0.45 -10.07; Cu -5.37 0.45 10.07; Cu -5.37 0.45 -10.07; Cu 0.00 -0.06 11.63; Cu 1.78 -1.90 11.63; Cu -1.79 -1.90 11.63; Cu 3.57 -0.06 11.63; Cu -3.58 -0.06 11.63; Cu 1.78 3.76 11.63; Cu -1.79 3.76 11.63; Cu 0.00 5.59 11.63"}, "run_times": ["relaxations with the learned potential PET-MAD, which propose the guest's sites, 3 runs (108 to 160 atoms): 83 to 233 s each on 16 vCPUs (AMD EPYC, Intel Xeon).", "r²SCAN relaxation, 4 runs (108 to 109 atoms): 110 to 1,784 s each on 8 vCPUs (AMD EPYC, Intel Xeon).", "r²SCAN single point, with a search for lower electronic states, in the DFT code, 13 runs (108 to 160 atoms): 41 to 99 s each on one H100.", "PBEsol stresses of the perfect crystal, for its lattice, in the DFT code (1 atoms): 4 s on 16 vCPUs (AMD EPYC).", "PBEsol single point, with a search for lower electronic states, in the DFT code, 2 runs (108 atoms): 552 to 699 s each on 8 vCPUs (AMD EPYC, Intel Xeon).", "RPBE stresses of the perfect crystal, for its lattice, in the DFT code (1 atoms): 5 s on 16 vCPUs (AMD EPYC).", "RPBE single point, with a search for lower electronic states, in the DFT code, 2 runs (108 atoms): 526 to 604 s each on 8 vCPUs (AMD EPYC).", "r²SCAN relaxation, 7 runs (160 atoms): 126 to 731 s each on 16 vCPUs (AMD EPYC, Intel Xeon).", "r²SCAN relaxation, 7 runs (160 to 161 atoms): 11 to 16 s each on one H100.", "PBEsol single point, with a search for lower electronic states, in the DFT code, 5 runs (160 atoms): 30 to 32 s each on one H100.", "RPBE single point, with a search for lower electronic states, in the DFT code, 5 runs (160 atoms): 32 to 41 s each on one H100.", "r²SCAN relaxation (160 atoms): 13 s on one H200."]}